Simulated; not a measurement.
{"series": "A vacancy at the 1/2⟨111⟩ screw dislocation in bcc elements", "what_changes": "the host", "about": "These values are gathered from the members' own records, and the series may have further members that aren't given here. A pair of members is compared in the methods that have both. The methods disagree on it if two put it in opposite orders, each by more than any stated margin, and it's otherwise too close to tell if one is within that margin. Signs are counted likewise. A percentage is null where the mean size is within the margin. Agreement between methods doesn't show that they're right.", "quantities": [{"quantity": "the binding energy at the best place found, in eV (positive for attraction)", "methods_and_checks": ["Plane-wave PAW DFT, on periodic arrays of dislocations 1 to 4 nm apart. PBEsol relaxed the structures, or RPBE those of Fe, Co and Ni, and the other methods are single points. This kind of calculation narrowly missed its check against measurements. r²SCAN gave 9 of 13 bindings within a factor of 1.5 (median error 18%), while H in Al, N in Fe, O in Ta and Ag in Al were 36 to 70% too weak. Differences between like cases had 13 of 16 signs right, but a median error of 53%, where 50% was allowed. That covers only the hosts Al, Fe, Ni, Cu, Ag, Ta and W."], "members": [{"member": "Fe", "note": "Its record lists doubts.", "RPBE": 0.44, "r²SCAN": 0.33}, {"member": "Nb", "PBEsol": 0.56, "r²SCAN": 0.54, "RPBE": 0.51}, {"member": "Mo", "PBEsol": 0.86, "r²SCAN": 1.01, "RPBE": 0.88}, {"member": "Ta", "PBEsol": 0.56, "r²SCAN": 0.53, "RPBE": 0.5}, {"member": "W", "PBEsol": 0.94, "r²SCAN": 1.02, "RPBE": 0.87}], "agreement": {"margin": 0.03, "r²SCAN against RPBE": {"on_each_member's_sign": {"agree": 5, "disagree": 0}, "on_each_pair's_order": {"agree": 8, "disagree": 0, "too_close_to_tell": 2}, "mean_difference": 0.046, "mean_absolute_difference_as_percent_of_the_mean_size": 14.1, "mean_absolute_difference_in_changes_between_members_as_percent_of_their_mean_size": 49.6}, "PBEsol against RPBE": {"on_each_member's_sign": {"agree": 4, "disagree": 0}, "on_each_pair's_order": {"agree": 4, "disagree": 0, "too_close_to_tell": 2}, "mean_difference": 0.04, "mean_absolute_difference_as_percent_of_the_mean_size": 7.2, "mean_absolute_difference_in_changes_between_members_as_percent_of_their_mean_size": 18.7}}}]}